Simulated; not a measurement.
{"formula": "CuNiSe4", "space_group": "P2_1/c", "property": "plasma frequency and Fermi velocity", "method": {"name": "r²SCAN", "program": "The DFT code and BoltzTraP2 26.3.1", "known_error": "In our tests on 28 metals, its plasma frequencies missed the measured ones by 13% in the median and were mostly too high, most of all in the magnets Fe and FeSn, at 1.7 and 2.6 times the measured."}, "notes": ["BoltzTraP2 interpolated the bands from 450 irreducible k-points. The sums over the Fermi surface are at 300 K, without spin–orbit coupling. The plasma frequency is Drude's, unscreened. All electrons are taken to have one mean free path λ, which isn't calculated. Correlations that make electrons heavier are left out.", "These are the figures of the magnetic order that is given, and can change much with that order.", "The remaining notes are on the crystal's structure and ground state.", "Without a U, r²SCAN can turn an insulating sulfide or selenide with moments into a metal, as r²SCAN did GaV₄S₈ in our tests, though most such metals had no gap in HSE06 either.", "r²SCAN can give a metal moments that are too large, or that the real one lacks, and can choose the wrong order."], "values": {"plasma_frequency_eV": 2.8, "rms_fermi_velocity_1e5_m_per_s": 4.03, "resistivity_times_mean_free_path_1e-16_ohm_m2": 25.8, "lowest_plasma_frequency_eV": 2.75, "highest_plasma_frequency_eV": 2.84, "resistivity_times_mean_free_path_along_best_axis_1e-16_ohm_m2": 24.6, "resistivity_times_mean_free_path_along_worst_axis_1e-16_ohm_m2": 27.2}, "structure": {"cell": {"a": 6.077, "b": 6.068, "c": 6.059, "beta": 90.49}, "sites": [["Cu", "2a", 0, 0, 0], ["Ni", "2d", 0.5, 0, 0.5], ["Se", "4e", 0.1163, 0.1088, 0.3901], ["Se", "4e", 0.3927, 0.6163, 0.384]], "relaxed_in": "r²SCAN", "starting_structure": "a guess, made by putting other elements into another crystal's structure, and relaxing or resizing it with learned potentials"}, "ground_state": {"method": "r²SCAN", "program": "dft", "energy_above_hull_meV_per_atom": 0, "magnetic_order": "antiferromagnetic"}, "notes_on_the_results": {"notes": ["The plasma frequency is 2.84 eV at 8° from [10−1], 2.82 along b and 2.75 at 8° from [101], with a root mean square of 2.80. On their own k-mesh, these sums have 0.34 states per eV and atom at the Fermi level.", "The resistivity times λ is 24.6 × 10⁻¹⁶ Ω m² at 17° from [10−1], 25.8 along b and 27.2 at 17° from [101], with a harmonic mean of 25.8."]}, "run_times": {"this_property": ["r²SCAN single point with band energies, 3 runs (12 atoms, 392 k-points, spin-polarised): from 50 s (bands at 450 k-points) to 89 s (bands at 320 k-points) on 16 vCPUs (AMD EPYC), summing to 3.7 min.", "BoltzTraP2, band interpolation and Boltzmann transport, 2 runs (12 atoms, 8 bands): 3 s (162 irreducible k-points) and 4 s (450 irreducible k-points) on 4 vCPUs (AMD EPYC).", "Together these used 59 vCPU-minutes."]}}